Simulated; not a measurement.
{"series": "Single impacts of Ar at 50 eV on Si(100)-(2×1), with one Cl on each dimer atom, at 55° from the normal", "what_changes": "the aim, and with it the azimuth", "about": "These values are gathered from the members' own records, and the series may have further members that aren't given here. A pair of members is compared in the methods that have both. The methods disagree on it if two put it in opposite orders, each by more than any stated margin, and it's otherwise too close to tell if one is within that margin. Signs are counted likewise. A percentage is null where the mean size is within the margin. Agreement between methods doesn't show that they're right.", "quantities": [{"quantity": "the share of its energy that the projectile takes away, in %", "methods_and_checks": ["Each value is from one trajectory of a neutral atom into a slab at rest, by Born–Oppenheimer dynamics in VASP in the functional that is named. It hasn't been checked against measurements. The periodic cells are small, which can change what leaves and the damage. Such cells were tested against much larger ones with Ar, on a learned potential. Where either cell lost an atom off its top, both lost as many in about 70%. The counts of broken bonds differed by 28% of their mean. Bonds are judged by distance."], "members": [{"member": "point 1 of an evenly scattered sequence", "note": "In r²SCAN: The Ar is reflected, and keeps 3.04 eV (6.1% of its energy). Knocked off the top: Cl. Once relaxed, atoms of the slab that have moved by over 1 Å: 1 Cl (it began 1.9 Å above the host's top), of which 1 took a like atom's place. The furthest move is 3.77 Å. Bonds between its remaining atoms that are broken: 1 Si–Cl. New ones: 1 Si–Cl (2.07 Å). Its own record lists a doubt.", "r²SCAN": 6.1, "PBEsol": 10.7, "RPBE": 7.0}, {"member": "point 2 of an evenly scattered sequence", "note": "In r²SCAN: The Ar is reflected, and keeps 7.57 eV (15.1% of its energy). Nothing else leaves within 427 fs. Once relaxed, atoms of the slab that have moved by over 1 Å: 3 Si and 3 Cl (the deepest began 2.7 Å beneath the host's top). The furthest move is 9.24 Å. Bonds between its remaining atoms that are broken: 3 Si–Si and 1 Si–Cl. New ones: 2 Si–Si and 2 Si–Cl (2.25 to 2.50 Å).", "r²SCAN": 15.1}]}, {"quantity": "the projectile's greatest depth beneath the host's highest atom, in Å", "methods_and_checks": ["Each value is from one trajectory of a neutral atom into a slab at rest, by Born–Oppenheimer dynamics in VASP in the functional that is named. It hasn't been checked against measurements."], "members": [{"member": "point 1 of an evenly scattered sequence", "note": "Its own record lists a doubt.", "r²SCAN": 0.52, "PBEsol": 0.66, "RPBE": 0.52}, {"member": "point 2 of an evenly scattered sequence", "r²SCAN": -2.76}]}, {"quantity": "the greatest kinetic energy of any of the slab's atoms, in eV", "methods_and_checks": ["Each value is from one trajectory of a neutral atom into a slab at rest, by Born–Oppenheimer dynamics in VASP in the functional that is named. It hasn't been checked against measurements."], "members": [{"member": "point 1 of an evenly scattered sequence", "note": "Its own record lists a doubt.", "r²SCAN": 18.05, "PBEsol": 18.04, "RPBE": 18.21}, {"member": "point 2 of an evenly scattered sequence", "r²SCAN": 35.24}]}, {"quantity": "the potential energy at the step with the greatest force on the projectile, in eV", "methods_and_checks": ["Single points in VASP on structures from one r²SCAN trajectory for each member, counted from the slab at rest and the projectile far away. All the methods share those structures, and what an impact leaves is partly chance, so their agreement doesn't make a jump between members a trend. No such energy has been checked against a measurement."], "members": [{"member": "point 1 of an evenly scattered sequence", "note": "Its own record lists a doubt.", "r²SCAN": 17.17, "r²SCAN+rVV10": 17.02, "PBEsol": 16.12, "RPBE": 17.28}, {"member": "point 2 of an evenly scattered sequence", "r²SCAN": 21.65, "r²SCAN+rVV10": 21.47, "PBEsol": 20.41, "RPBE": 21.77}], "agreement": {"margin": 0.2, "all methods": {"on_each_member's_sign": {"agree": 2, "disagree": 0}, "on_each_pair's_order": {"agree": 1, "disagree": 0}}, "r²SCAN+rVV10 against r²SCAN": {"on_each_member's_sign": {"agree": 2, "disagree": 0}, "on_each_pair's_order": {"agree": 1, "disagree": 0}, "mean_difference": -0.165, "mean_absolute_difference_as_percent_of_the_mean_size": 0.9, "mean_absolute_difference_in_changes_between_members_as_percent_of_their_mean_size": 0.7}, "PBEsol against r²SCAN": {"on_each_member's_sign": {"agree": 2, "disagree": 0}, "on_each_pair's_order": {"agree": 1, "disagree": 0}, "mean_difference": -1.14, "mean_absolute_difference_as_percent_of_the_mean_size": 5.9, "mean_absolute_difference_in_changes_between_members_as_percent_of_their_mean_size": 4.2}, "RPBE against r²SCAN": {"on_each_member's_sign": {"agree": 2, "disagree": 0}, "on_each_pair's_order": {"agree": 1, "disagree": 0}, "mean_difference": 0.115, "mean_absolute_difference_as_percent_of_the_mean_size": 0.6, "mean_absolute_difference_in_changes_between_members_as_percent_of_their_mean_size": 0.2}}}, {"quantity": "the lasting energy of the relaxed slab and of all that left it, in eV", "methods_and_checks": ["Single points in VASP on structures from one r²SCAN trajectory for each member, counted from the slab at rest and the projectile far away. All the methods share those structures, and what an impact leaves is partly chance, so their agreement doesn't make a jump between members a trend. No such energy has been checked against a measurement. The periodic cells are small, which can change what leaves and the damage. Such cells were tested against much larger ones with Ar, on a learned potential. Where either cell lost an atom off its top, both lost as many in about 70%. The counts of broken bonds differed by 28% of their mean. Bonds are judged by distance."], "members": [{"member": "point 1 of an evenly scattered sequence", "note": "One k-point couples the damage to its periodic images, so each method's value includes +0.04 eV, by which a shifted 2×2 mesh changes r²SCAN's on the same structures. Its own record lists a doubt.", "r²SCAN": 4.1, "r²SCAN+rVV10": 4.22, "PBEsol": 4.31, "RPBE": 3.88}, {"member": "point 2 of an evenly scattered sequence", "note": "One k-point couples the damage to its periodic images, so each method's value includes +0.27 eV, by which a shifted 2×2 mesh changes r²SCAN's on the same structures.", "r²SCAN": 5.24, "r²SCAN+rVV10": 5.2, "PBEsol": 4.58, "RPBE": 4.98}], "agreement": {"margin": 0.3, "all methods": {"on_each_member's_sign": {"agree": 2, "disagree": 0}, "on_each_pair's_order": {"agree": 0, "disagree": 0, "too_close_to_tell": 1}}, "r²SCAN+rVV10 against r²SCAN": {"on_each_member's_sign": {"agree": 2, "disagree": 0}, "on_each_pair's_order": {"agree": 1, "disagree": 0}, "mean_difference": 0.04, "mean_absolute_difference_as_percent_of_the_mean_size": 1.7, "mean_absolute_difference_in_changes_between_members_as_percent_of_their_mean_size": 14.0}, "PBEsol against r²SCAN": {"on_each_member's_sign": {"agree": 2, "disagree": 0}, "on_each_pair's_order": {"agree": 0, "disagree": 0, "too_close_to_tell": 1}, "mean_difference": -0.225, "mean_absolute_difference_as_percent_of_the_mean_size": 9.3, "mean_absolute_difference_in_changes_between_members_as_percent_of_their_mean_size": 76.3}, "RPBE against r²SCAN": {"on_each_member's_sign": {"agree": 2, "disagree": 0}, "on_each_pair's_order": {"agree": 1, "disagree": 0}, "mean_difference": -0.24, "mean_absolute_difference_as_percent_of_the_mean_size": 5.1, "mean_absolute_difference_in_changes_between_members_as_percent_of_their_mean_size": 3.5}}}]}